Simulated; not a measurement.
{"material": "amorphous Si₅₁Al₄₉ oxynitride with 8% N", "family": "silicate, aluminate and oxynitride glasses", "design": {"Al": 49, "Mg": 0, "Sr": 0, "La": 0, "Y": 0, "Sc": 0, "Ta": 0, "Ti": 0, "nitrogen": 8}, "nominal_atomic_percent": {"Si": 18.98, "Al": 18.23, "O": 57.77, "N": 5.02}, "method": "One small cell of this glass, which a learned potential quenched from the melt. r²SCAN in the DFT code relaxed the atoms without spin, in a cell whose volume the potential had set, and HSE06 was run on the result. A gap lies between a cell's highest filled and lowest empty levels at Γ, so tail and defect states count. The formation energy is from the elements' crystals and O₂ and N₂ molecules, with no correction. The quench is many orders of magnitude faster than any real melt's, and the glass has no hydrogen or pores, so a deposited film may be denser or lighter. This composition may crystallise, unmix or lose nitrogen when it is really melted.", "check_against_measurements": "None of these values has been checked against measurements.", "atoms_in_the_cell": {"Al": 14, "N": 4, "O": 45, "Si": 15}, "shows_crystalline_order": false, "formation_energy_ev_per_atom": -2.819, "r2scan_gap_ev": 4.393, "hse06_gap_ev": 5.353, "relaxation": {"converged": true, "steps": 5, "energy_change_ev": -0.07, "largest_force_left_ev_per_angstrom": 0.035}, "structure_from_the_learned_potential": {"cubic_cell_side_angstrom": 10.038, "positions_angstrom": {"Al": [[8.0, 1.927, 7.845], [0.04, 9.037, 6.586], [5.769, 7.386, 3.546], [7.86, 0.76, 4.777], [0.852, 4.014, 4.093], [1.082, 1.871, 6.799], [0.886, 5.033, 0.946], [4.385, 2.304, 0.791], [6.01, 6.887, 9.303], [0.52, 1.031, 4.214], [6.621, 3.121, 2.441], [3.901, 2.432, 7.748], [4.623, 5.348, 1.235], [2.787, 6.926, 9.196]], "N": [[6.298, 1.754, 3.842], [7.462, 7.107, 2.842], [5.857, 5.593, 7.854], [7.29, 8.092, 0.071]], "O": [[3.614, 0.805, 8.209], [4.273, 9.098, 6.308], [0.721, 4.275, 9.44], [5.351, 1.037, 1.449], [9.508, 0.056, 5.263], [9.026, 8.806, 7.948], [7.313, 3.363, 8.502], [4.445, 6.284, 2.889], [7.44, 2.011, 6.086], [8.043, 5.997, 6.284], [9.596, 8.415, 1.699], [1.646, 0.074, 6.667], [1.872, 7.342, 2.76], [4.337, 6.784, 0.042], [9.574, 5.338, 4.341], [2.209, 3.062, 7.537], [0.245, 7.435, 5.944], [6.196, 5.224, 0.24], [5.199, 9.032, 3.308], [7.452, 9.75, 2.385], [7.428, 4.476, 3.145], [7.279, 0.566, 8.653], [6.328, 8.266, 7.818], [2.628, 5.54, 8.18], [5.015, 3.646, 1.783], [4.735, 2.372, 6.245], [0.19, 1.292, 1.074], [1.891, 9.309, 0.922], [6.163, 4.291, 5.402], [9.068, 1.631, 3.479], [2.752, 1.839, 0.862], [1.35, 6.849, 0.281], [2.698, 5.106, 1.559], [7.929, 2.644, 1.362], [6.884, 9.451, 5.478], [2.261, 5.042, 4.133], [4.753, 3.192, 9.165], [5.791, 7.037, 5.45], [1.001, 2.511, 5.1], [0.433, 4.882, 6.763], [0.432, 3.499, 2.398], [2.678, 8.327, 8.246], [9.678, 1.832, 7.628], [1.734, 0.647, 3.096], [9.514, 5.71, 1.744]], "Si": [[6.095, 4.273, 8.899], [8.425, 5.688, 2.913], [1.094, 7.994, 1.444], [2.78, 6.005, 2.973], [5.946, 0.324, 2.751], [7.624, 9.05, 8.712], [3.112, 9.574, 7.389], [7.947, 8.312, 1.672], [9.608, 5.996, 5.911], [1.439, 4.499, 8.032], [1.708, 0.8, 1.475], [9.351, 2.298, 1.975], [5.809, 8.582, 6.262], [6.46, 5.625, 6.292], [6.053, 2.633, 5.383]]}}, "structure_relaxed_by_dft": {"cubic_cell_side_angstrom": 10.038, "positions_angstrom": {"Al": [[8.021, 1.935, 7.876], [0.038, 9.017, 6.592], [5.761, 7.39, 3.558], [7.886, 0.763, 4.772], [0.85, 4.0, 4.081], [1.075, 1.88, 6.802], [0.867, 5.04, 0.924], [4.385, 2.282, 0.793], [6.009, 6.899, 9.3], [0.537, 1.002, 4.21], [6.626, 3.111, 2.442], [3.912, 2.44, 7.76], [4.606, 5.342, 1.22], [2.777, 6.942, 9.198]], "N": [[6.306, 1.751, 3.845], [7.457, 7.104, 2.838], [5.857, 5.597, 7.861], [7.298, 8.098, 0.078]], "O": [[3.61, 0.814, 8.213], [4.291, 9.122, 6.316], [0.702, 4.257, 9.433], [5.347, 1.01, 1.445], [9.519, 0.04, 5.266], [9.028, 8.806, 7.949], [7.326, 3.38, 8.514], [4.435, 6.28, 2.886], [7.468, 2.012, 6.09], [8.045, 6.004, 6.299], [9.595, 8.433, 1.701], [1.655, 0.086, 6.649], [1.858, 7.342, 2.737], [4.327, 6.789, 0.041], [9.567, 5.323, 4.347], [2.216, 3.071, 7.529], [0.264, 7.415, 5.948], [6.184, 5.218, 0.25], [5.177, 9.025, 3.315], [7.444, 9.751, 2.394], [7.423, 4.475, 3.141], [7.271, 0.574, 8.659], [6.332, 8.274, 7.815], [2.618, 5.552, 8.184], [5.005, 3.629, 1.795], [4.773, 2.361, 6.275], [0.174, 1.281, 1.052], [1.887, 9.309, 0.899], [6.178, 4.29, 5.421], [9.076, 1.609, 3.476], [2.741, 1.841, 0.844], [1.323, 6.859, 0.255], [2.692, 5.121, 1.537], [7.926, 2.635, 1.361], [6.891, 9.467, 5.479], [2.247, 5.049, 4.115], [4.755, 3.198, 9.179], [5.803, 7.048, 5.453], [0.993, 2.498, 5.098], [0.418, 4.87, 6.774], [0.424, 3.483, 2.399], [2.673, 8.338, 8.23], [9.702, 1.83, 7.675], [1.741, 0.654, 3.072], [9.511, 5.719, 1.746]], "Si": [[6.106, 4.283, 8.912], [8.426, 5.683, 2.925], [1.086, 8.002, 1.419], [2.764, 6.007, 2.951], [5.935, 0.313, 2.76], [7.629, 9.058, 8.711], [3.112, 9.586, 7.38], [7.949, 8.317, 1.678], [9.613, 5.985, 5.915], [1.439, 4.502, 8.032], [1.693, 0.797, 1.452], [9.345, 2.282, 1.974], [5.824, 8.603, 6.268], [6.465, 5.633, 6.3], [6.081, 2.63, 5.401]]}}, "run_times": ["a learned potential's quench at 7 K/ps in LAMMPS, 4 melts to a run, 4 runs (398 to 403 atoms): 4,338 to 4,440 s each on 4 vCPUs (AMD EPYC).", "a learned potential's quench of 6 small cells in LAMMPS (78 atoms): 252 s on 4 vCPUs (AMD EPYC).", "r²SCAN relaxation, 6 runs (78 to 83 atoms): 14 to 49 s each on 16 vCPUs (AMD EPYC, Intel Xeon).", "r²SCAN single point, 6 runs (78 to 83 atoms): 5 to 19 s each on 16 vCPUs (AMD EPYC, Intel Xeon).", "HSE06 single point, 6 runs (78 to 83 atoms): 11 to 47 s each on 16 vCPUs (AMD EPYC, Intel Xeon)."]}